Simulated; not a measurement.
{"property": "local vibrational modes of a defect", "host": "silicon", "formula": "Si", "defect": "an interstitial C paired with an interstitial H", "symbol": "C_i–H_i", "charge": "-1", "space_group_of_the_host": "Fd-3m", "series": ["Local modes of an interstitial H paired with another defect, in silicon", "Local modes of C_i–H_i in silicon, by charge", "Local modes of C_i–H_i(-1) across hosts"], "method": "Every value is calculated by DFT, and not measured, in the plane-wave PAW program VASP 6.6.1, and is in the meta-GGA r²SCAN unless it's under another method's name. The cell has 216 sites, on the lattice of r²SCAN in our DFT code, with one mean-value k-point, a cutoff of 500 eV and the PAW files C_GW_new, H_GW and Si. Its charge has a uniform background, and its forces no correction for that. Each run began with a rough one in PBEsol, from neutral atoms, whose mismatch in charge can set off a BRMIX warning there. The form and spin that it starts from were the lowest at this charge in HSE06, in a search of many sites, shapes and spins in our DFT code, on an earlier build, in which this charge is stable for some Fermi levels. That leaves out states whose carrier spreads into the host's bands. Such a search misses a lower form in about 4% of cases. r²SCAN relaxed that start, and moved each light atom (H#2 and C#1) by ±0.02 Å along three axes. The other force constants began as the perfect supercell's in r²SCAN, with guessed springs for new bonds. Those that a local mode needs were then calculated, by further moves along it, until at least 95% of it lay along calculated moves. That analysis is by our own code. To compare methods, r²SCAN, the screened hybrid HSE06 and the GGAs PBEsol and RPBE were each set to relax the defect in a cell of 64 sites with one k-point, and to move it there along the highest of those modes, up to three (only the highest of a degenerate set), allowing for a small change in their shape. All keep that one lattice. Each method's own would change its values. A stretch's anharmonic levels solve Schrödinger's equation on r²SCAN's curve along that mode alone. That leaves out its coupling to bends, rotation and the neighbours' own motion, which matters most for H between two atoms or in a strong hydrogen bond. There is no dispersion term, spin–orbit coupling, temperature or zero-point expansion of the lattice.", "lab_check": "For modes of H, r²SCAN passed a check against 43 measured lines, mostly stretches, in Si, Ge, III–V and II–VI compounds and oxides. Taking the anharmonic fundamental where one is given, it was 3.3% off on average and 12% at worst, and its changes between defects in one host were 15% off, with the right sign in all 61 that were over 3%. Ten of those stretches have only a harmonic value, which was 5% too high on average. With the same anharmonic shifts, HSE06 was about 4% off (mostly too high), PBEsol 6% (mostly too low) and RPBE 3%. For modes of heavier atoms, r²SCAN passed a check against 45 measured lines in semiconductors, with none in an oxide. It found no mode for one. Its harmonic values of the rest were 2.0% off on average and 9% at worst, and its changes between defects in one host were 8% off, with the right sign in 269 of the 270 that were over 3%. HSE06 was about 2% off, and PBEsol and RPBE 3 to 4% too low. Over both H and heavier atoms, 45 isotope shifts were 4.6% off. Most of the measured lines were read in abstracts, reviews and tables, and no mode in a gap of the host's bands was among them.", "known_error": "In four defects in silicon, a 2×2×2 k-mesh changed the local modes in this cell by at most 1.3%. But it changed the two of H beside Pt by 6% and 25%, and H beside Ag didn't converge on it, so a defect with a deep level and a soft bond can be much further off. Harder PAW files at 950 eV changed 115 defects' modes by 0.5% on average and 7% at most. Moving every atom changed three defects' by at most 0.2%. A mode near a band's edge can count as local in one cell and not in another, and one can be missed if it's weakly localised, above all in a gap, or if it lies mostly on a displaced neighbour. Under 1,000 cm⁻¹ HSE06's values, which come from its forces, are now and then rough. ", "definitions": "A local mode here lies outside the perfect crystal's phonon bands (over 1% above their top, or in a gap and 2.5% clear of them), and has at least 30% of its kinetic energy on the light atoms and their neighbours. The defect's other atoms may have modes of their own, which are given apart, and only where they were calculated and lie over 2% above the bands. The point group is that of the atoms within about 3 Å of the defect, to 0.05 Å. Modes that it makes degenerate are given as one, at their mean, since the cell's shape and its k-points can split them, and can lower the point group too. Wavenumbers are harmonic unless they're called anharmonic, and are for each element's commonest isotope. Whether a mode shows in infrared absorption or Raman scattering isn't calculated. A light atom's force constants and own wavenumbers are with every other atom held, along its three principal axes, and aren't lines of a spectrum. Its quartiles are those of the wavenumbers among which its kinetic energy along that axis is shared once all atoms move. Inside the host's bands these are rough, since they rest mostly on the perfect crystal's force constants, and are no sharp lines. A small v is a vacancy.", "notes": ["In the search this charge was stable over less than 0.15 eV of Fermi levels in HSE06 and not stable in r²SCAN, so it may not occur in equilibrium."], "structure_in_r²SCAN": {"shape": "One C lies between the sites, with 1 H at 1.10 Å and 3 Si at 1.88 to 1.89 Å. One H lies between the sites, with 1 C at 1.10 Å and 6 Si at 2.33 to 2.72 Å. Those two atoms are 1.10 Å apart. Of the host's other atoms, these have drawn apart: Si–Si from 2.36 to 3.28 Å.", "point_group": "C1", "atoms_Å": {"C#1": "0.000 0.000 0.000", "H#2": "0.048 0.774 0.783", "Si#3": "-1.754 0.215 -0.633", "Si#4": "0.507 -1.497 1.022", "Si#5": "0.705 0.988 -1.453", "Si#6": "1.815 -0.330 -2.986", "Si#7": "-2.555 -1.698 -1.622"}, "largest_force_left_eV/Å": 0.009}, "electrons_in_r²SCAN": {"net_spin_μB": 0, "least_gap_within_one_spin_at_the_k_point_eV": 0.45, "energies_of_other_net_spins_above_it_unrelaxed_with_64_sites_and_one_k_point_eV": {"2 μB": 0.56}}, "top_of_the_host's_phonon_bands_in_r²SCAN": "519 cm⁻¹, from the force constants of a perfect cell of 216 sites.", "local_modes": [{"r²SCAN_wavenumber_cm⁻¹": 2926, "degeneracy": 1, "lies": "464% above the host's phonon bands", "motion": "It mainly stretches C#1–H#2.", "shares_of_its_kinetic_energy": {"H#2": 0.93, "C#1": 0.07}, "moves_for_a_longest_of_1": {"C#1": "0.00 -0.06 -0.06", "H#2": "0.04 0.70 0.71"}, "changes_of_bonds_with_those_moves": {"C#1–H#2": 1.08}, "direction_of_H#2's_move": "3° from a ⟨110⟩ direction", "isotopes_in_r²SCAN": [{"change": "D in place of H at H#2", "wavenumber_cm⁻¹": 2145, "shift_cm⁻¹": -781.1, "ratio_of_H's_to_D's": 1.364}, {"change": "¹³C in place of ¹²C at C#1", "wavenumber_cm⁻¹": 2918, "shift_cm⁻¹": -8.2}], "anharmonic_in_r²SCAN": {"fundamental_cm⁻¹": 2777, "change_from_the_harmonic_%": -5.1, "first_overtone_cm⁻¹": 5395, "fundamental_with_D_cm⁻¹": 2066, "ratio_of_H's_to_D's": 1.344, "change_in_C#1–H#2_in_Å_and_energy_in_eV": ["-0.283 2.200", "-0.142 0.395", "0.000 0.000", "0.142 0.223", "0.283 0.677", "0.425 1.167", "0.567 1.607"]}, "by_method_with_64_sites_and_one_k_point_cm⁻¹": {"r²SCAN": 2917, "HSE06": 2930, "PBEsol": 2769, "RPBE": 2835}, "methods'_range_as_%_of_their_mean": 5.6}, {"r²SCAN_wavenumber_cm⁻¹": 1084, "degeneracy": 1, "lies": "109% above the host's phonon bands", "motion": "H#2 moves across its bond to C#1: a bend, or wag.", "shares_of_its_kinetic_energy": {"H#2": 0.89, "C#1": 0.1}, "moves_for_a_longest_of_1": {"C#1": "-0.02 0.07 -0.07", "H#2": "0.23 -0.70 0.68"}, "changes_of_bonds_with_those_moves": {"C#1–Si#4": 0.1}, "direction_of_H#2's_move": "13° from a ⟨110⟩ direction", "isotopes_in_r²SCAN": [{"change": "D in place of H at H#2", "no_value": "It then mixes with other modes, or no longer counts as local."}, {"change": "¹³C in place of ¹²C at C#1", "wavenumber_cm⁻¹": 1080, "shift_cm⁻¹": -4.1}], "by_method_with_64_sites_and_one_k_point_cm⁻¹": {"r²SCAN": 1084, "HSE06": 1089, "PBEsol": 1013, "RPBE": 1039}, "methods'_range_as_%_of_their_mean": 7.2}, {"r²SCAN_wavenumber_cm⁻¹": 948, "degeneracy": 1, "lies": "83% above the host's phonon bands", "motion": "H#2 moves across its bond to C#1: a bend, or wag.", "shares_of_its_kinetic_energy": {"H#2": 0.93, "C#1": 0.06}, "moves_for_a_longest_of_1": {"C#1": "0.07 0.01 -0.01", "H#2": "-0.97 -0.13 0.19"}, "direction_of_H#2's_move": "13° from a ⟨100⟩ direction", "isotopes_in_r²SCAN": [{"change": "D in place of H at H#2", "no_value": "It then mixes with other modes, or no longer counts as local."}, {"change": "¹³C in place of ¹²C at C#1", "wavenumber_cm⁻¹": 946, "shift_cm⁻¹": -2.0}], "by_method_with_64_sites_and_one_k_point_cm⁻¹": {"r²SCAN": 936, "HSE06": 957, "PBEsol": 886, "RPBE": 906}, "methods'_range_as_%_of_their_mean": 7.7}, {"r²SCAN_wavenumber_cm⁻¹": 827, "degeneracy": 1, "lies": "59% above the host's phonon bands", "shares_of_its_kinetic_energy": {"C#1": 0.71, "Si#4": 0.09, "H#2": 0.09, "Si#5": 0.06, "Si#3": 0.05}, "moves_for_a_longest_of_1": {"C#1": "-0.27 0.54 -0.56", "H#2": "-0.32 0.66 -0.68", "Si#3": "0.13 0.00 0.04", "Si#4": "0.06 -0.16 0.08", "Si#5": "-0.07 -0.06 0.12"}, "changes_of_bonds_with_those_moves": {"C#1–Si#3": -0.64, "C#1–Si#4": 1.0, "C#1–Si#5": -0.76}, "direction_of_C#1's_move": "16° from a ⟨111⟩ direction", "isotopes_in_r²SCAN": [{"change": "D in place of H at H#2", "no_value": "It then mixes with other modes, or no longer counts as local."}, {"change": "¹³C in place of ¹²C at C#1", "wavenumber_cm⁻¹": 804, "shift_cm⁻¹": -23.5}]}, {"r²SCAN_wavenumber_cm⁻¹": 693, "degeneracy": 1, "lies": "34% above the host's phonon bands", "shares_of_its_kinetic_energy": {"C#1": 0.7, "Si#3": 0.17, "Si#5": 0.07, "H#2": 0.04}, "moves_for_a_longest_of_1": {"C#1": "0.94 0.26 -0.22", "H#2": "0.73 0.24 -0.18", "Si#3": "-0.31 -0.02 -0.10", "Si#4": "-0.02 -0.04 0.03", "Si#5": "-0.09 -0.07 0.17", "Si#7": "0.00 0.05 0.00"}, "changes_of_bonds_with_those_moves": {"C#1–Si#3": 1.09, "C#1–Si#4": 0.12, "C#1–Si#5": -0.85}, "direction_of_C#1's_move": "20° from a ⟨100⟩ direction", "isotopes_in_r²SCAN": [{"change": "D in place of H at H#2", "no_value": "It then mixes with other modes, or no longer counts as local."}, {"change": "¹³C in place of ¹²C at C#1", "wavenumber_cm⁻¹": 674, "shift_cm⁻¹": -19.2}, {"change": "³⁰Si in place of ²⁸Si at Si#3", "wavenumber_cm⁻¹": 689, "shift_cm⁻¹": -4.0}]}, {"r²SCAN_wavenumber_cm⁻¹": 554, "degeneracy": 1, "lies": "7% above the host's phonon bands", "shares_of_its_kinetic_energy": {"Si#5": 0.23, "C#1": 0.18, "Si#4": 0.15, "Si#3": 0.14, "Si#6": 0.08, "Si#7": 0.07}, "moves_for_a_longest_of_1": {"C#1": "-0.13 0.73 0.67", "H#2": "-0.07 0.80 0.51", "Si#3": "-0.24 -0.38 -0.38", "Si#4": "0.17 -0.57 -0.07", "Si#5": "0.19 -0.29 -0.67", "Si#6": "-0.15 0.28 0.29", "Si#7": "0.02 0.40 0.06"}, "changes_of_bonds_with_those_moves": {"C#1–Si#3": 0.33, "C#1–Si#4": 0.71, "C#1–Si#5": 0.62}, "isotopes_in_r²SCAN": [{"change": "¹³C in place of ¹²C at C#1", "wavenumber_cm⁻¹": 551, "shift_cm⁻¹": -3.5}]}], "light_atoms_in_r²SCAN": [{"atom": "H#2", "neighbours_Å": {"C#1": 1.101}, "principal_axes": [{"axis": "-0.04 -0.70 -0.71", "force_constant_eV/Å²": 29.5, "own_wavenumber_cm⁻¹": 2820, "quartiles_cm⁻¹": [2930, 2930, 2930]}, {"axis": "0.23 -0.70 0.67", "force_constant_eV/Å²": 4.09, "own_wavenumber_cm⁻¹": 1050, "quartiles_cm⁻¹": [1080, 1080, 1080]}, {"axis": "0.97 0.13 -0.19", "force_constant_eV/Å²": 3.17, "own_wavenumber_cm⁻¹": 925, "quartiles_cm⁻¹": [950, 950, 950]}], "harmonic_zero_point_energy_saved_by_D_meV": 85}, {"atom": "C#1", "neighbours_Å": {"H#2": 1.101, "Si#3": 1.877, "Si#4": 1.882, "Si#5": 1.893}, "principal_axes": [{"axis": "0.10 0.65 0.75", "force_constant_eV/Å²": 34.9, "own_wavenumber_cm⁻¹": 889, "quartiles_cm⁻¹": [360, 410, 550]}, {"axis": "-0.29 0.75 -0.60", "force_constant_eV/Å²": 27.5, "own_wavenumber_cm⁻¹": 790, "quartiles_cm⁻¹": [830, 830, 830]}, {"axis": "0.95 0.16 -0.26", "force_constant_eV/Å²": 18.0, "own_wavenumber_cm⁻¹": 638, "quartiles_cm⁻¹": [690, 690, 690]}]}], "bonds_by_method_with_64_sites_and_one_k_point_Å": {"C#1–H#2": {"r²SCAN": 1.102, "HSE06": 1.104, "PBEsol": 1.121, "RPBE": 1.111}}, "host_crystal": {"primitive_cell_Å": ["0.0000 2.7221 -2.7221", "-2.7221 -2.7221 0.0000", "0.0000 2.7221 2.7221"], "supercell_matrices": {"216 sites": [[-3, -6, -3], [-3, 0, 3], [-3, 0, -3]], "64 sites": [[-2, -4, -2], [-2, 0, 2], [-2, 0, -2]]}}, "run_times": ["r²SCAN relaxation, force constants and local modes, in VASP, in the main cell (218 atoms): 8,758 s on 32 vCPUs (AMD EPYC).", "r²SCAN relaxation and displacements, in VASP, in the small cell (66 atoms): 447 s on 16 vCPUs (AMD EPYC).", "HSE06 relaxation and displacements, in VASP, in the small cell (66 atoms): 901 s on 16 vCPUs (AMD EPYC).", "PBEsol relaxation and displacements, in VASP, in the small cell (66 atoms): 121 s on 16 vCPUs (AMD EPYC).", "RPBE relaxation and displacements, in VASP, in the small cell (66 atoms): 120 s on 16 vCPUs (AMD EPYC).", "r²SCAN single point at another spin, in VASP, in the small cell (66 atoms): 45 s on 16 vCPUs (AMD EPYC)."]}